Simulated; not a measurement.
{"formula": "Sr3P2S8", "space_group": "P-3m1", "property": "orbital make-up of the electronic states", "method": {"name": "r²SCAN, with Löwdin's projections of the states", "program": "our DFT code", "known_error": "In our tests on 61 crystals, our DFT code and VASP agreed within 0.05 eV on a centre and 1 point on a share nine times in ten, but another choice of orbitals often changes a share by 10 to 60% of itself, and typically moves a centre by 0.1 eV, or by 0.3 for an early metal's d and 0.7 for a metal's p."}, "notes": ["Our DFT code projects the states on free atoms' orbitals, made orthogonal by Löwdin's method, and our own script averages over energy, so counts and shares are approximate.", "A shell's centre is the mean energy of the middle 80% of its filled states, over all its element's atoms, and its marks are the means around their 10% and 90% points. Its count includes its share of the bonds, so a formally empty shell has one too.", "Energies are from the valence-band top, and states are counted down to −17 eV. A shell may have gaps between its marks, so its centre is a mean and needn't be a level. Weight in a distant band can pull a mark far out, and the centre too.", "The shares of the highest filled and the lowest empty state are means over any states that are degenerate with them. Those within 0.3 eV can differ, since a flatter band nearby can outweigh that state.", "The empty d shell of Sr is projected on for the shares, and not for the counts.", "The d shell of Sr is wide enough to take in part of the neighbours' states, so its weight in the filled states can be too high.", "The remaining notes are on the crystal's structure and ground state.", "The gap in r²SCAN is typically 20 to 30% too narrow, by our tests."], "caution": "Some of these results are doubtful; see the notes after them.", "structure": {"cell": {"a": 6.561, "c": 8.338}, "sites": [["Sr", "1a", 0, 0, 0], ["Sr", "2d", "1/3", "2/3", 0.3768], ["P", "2d", "1/3", "2/3", 0.789], ["S", "2d", "1/3", "2/3", 0.029], ["S", "6i", 0.1681, 0.8319, 0.6932]], "relaxed_in": "r²SCAN", "starting_structure": "a guess, made by putting other elements into another crystal's structure, and relaxing or resizing it with learned potentials"}, "values": {"filled_shells": {"P 3p": {"electrons_per_atom": 2.8, "centre_eV": null, "lower_mark_eV": null, "upper_mark_eV": -4.5}, "S 3p": {"electrons_per_atom": 4.9, "centre_eV": -2.41, "lower_mark_eV": -5.8, "upper_mark_eV": -0.7}}, "shares_within_0.3_eV_of_the_valence_band_top_percent": {"S 3p": 97, "Sr 4d": 2, "the rest": 1}, "shares_within_0.3_eV_of_the_conduction_band_bottom_percent": {"S 3p": 40, "Sr 4d": 7, "P 3p": 2, "the rest": 51}, "shares_of_the_highest_filled_state_percent": {"S 3p": 99, "the rest": 1}, "shares_of_the_lowest_empty_state_percent": {"S 3p": 42, "Sr 4d": 3, "the rest": 54}}, "ground_state": {"method": "r²SCAN", "program": "our DFT code", "energy_above_hull_meV_per_atom": 61, "magnetic_order": "none"}, "notes_on_the_results": {"notes": ["Part of P 3p lies far down, among the s bands, which pull its lower mark down to −12.9 eV, and can pull its centre too, which comes out at −8.03 eV, so neither is given as a value.", "The rest of the states lies in shells that aren't named, such as most elements' outer s, or in no orbital, as between the atoms. At the conduction-band bottom it is so large that the named shells are a poor description. Most metals' empty p shells aren't projected on, so their neighbours' counts and shares take in part of that weight.", "The remaining notes are on the crystal's structure and ground state.", "The crystal lies 61 meV per atom above another structure of this formula, one built by analogy with a form of Eu₃As₂S₈, in space group R-3c."]}, "run_times": {"this_property": ["Our DFT code, r²SCAN single point with density of states, 2 runs (13 atoms, 75 k-points, 700-point k-mesh for the density of states): 11 to 13 s each on 16 vCPUs (AMD EPYC).", "Of these, the runs added for the analysis of the shells (methods run: r²SCAN) used 3.5 vCPU-minutes.", "Of these, the runs added for the analysis of the band edges (methods run: r²SCAN) used 2.9 vCPU-minutes.", "A calculation may also rest on runs that weren't added for it."]}}